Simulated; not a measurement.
{"formula": "Sm2(CN2)NCl", "space_group": "Cmmm", "property": "Bader charges", "method": {"name": "r²SCAN, with Bader's analysis of the density", "program": "our DFT code", "known_error": "In our tests on ten compounds of lanthanides with 4f in the core, our DFT code's charge on the lanthanide was 0.03 to 0.08 e higher than VASP's, and no other element's differed by more."}, "notes": ["Sites are numbered by element in the order of the structure's list, and are given only where an element's atoms differ by 0.05 e or more.", "A Bader charge is not an oxidation state: in a salt it's usually smaller, and in an alloy it also counts how the atoms share the space.", "Our own script averages the atoms' charges, and gives any maximum of the density on a bond between two like atoms of a non-metal or metalloid to those atoms.", "The remaining notes are on the crystal's structure and ground state.", "Sm is calculated as trivalent, with its 4f electrons held in the core, so their moment and levels are left out. Its PAW file is pslibrary's, regenerated with an added f projector that was set by agreement with VASP.", "Sm's empty 4f level may really lie below the conduction band, and narrow the gap.", "The gap in r²SCAN is usually too narrow, unless a real 4f level lies inside it."], "structure": {"cell": {"a": 9.321, "b": 13.141, "c": 3.793}, "sites": [["Sm", "4g", 0.2124, 0, 0], ["Sm", "4j", 0, 0.3648, 0.5], ["C", "4e", 0.25, 0.25, 0], ["N", "4h", 0.3437, 0, 0.5], ["N", "8p", 0.1703, 0.324, 0], ["Cl", "4j", 0, 0.1229, 0.5]], "relaxed_in": "r²SCAN", "starting_structure": "a guess, made by putting other elements into another crystal's structure, and relaxing or resizing it with learned potentials"}, "values": {"mean_charges_e": {"Sm": 2.02, "C": 1.79, "N": -1.67, "Cl": -0.81}, "charges_of_unlike_sites_e": {"N1": -1.72, "N2": -1.65}, "mean_basin_volumes_Å3": {"Sm": 17.0, "C": 6.3, "N": 15.8, "Cl": 28.4}}, "ground_state": {"method": "r²SCAN", "program": "our DFT code", "energy_above_hull_meV_per_atom": 0, "magnetic_order_without_4f_moments": "none"}, "run_times": {"this_property": ["Our DFT code, r²SCAN single point with Bader charges (14 atoms, 168 k-points): 41 s on 4 vCPUs (Intel Xeon)."]}}